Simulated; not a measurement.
{"material": "P2₁/c MoO₂(10-1) on R-3m Bi₂Te₃(0001)", "family": "metals on semiconductors and insulators", "design": {"substrate": "Bi2Te3", "film": "MoO2", "fit": 1}, "method": "One abrupt interface between two stoichiometric slabs in vacuum, at 0 K, with the film strained to the substrate. Indices are on the axes of each space group's standard setting. Each crystal was relaxed beforehand in r²SCAN+rVV10 in VASP. The learned potential PET-MAD ranked its faces and endings, and with D3 chose the arrangement, and but for magnetic metals and some other magnets set the film's thinning and inner displacements and each slab's far face, which DFT holds as they are. r²SCAN+rVV10 in our DFT code (PAW, 480 eV, dipole correction) relaxed up to 6 Å on each side of the interface, and the same atoms of each slab alone, for up to three pairs of endings. The values are those of the pair with the highest work of separation less the cost of its two cuts, which is the potential's less what the bare slabs gain in DFT. Band edges are those of the unstrained bulk crystals in HSE06, plus any spin–orbit shift, lined up by the atoms' potentials in each slab's middle, and followed to the interface along any field there. The spin–orbit shifts of Bi₂Te₃ are HSE06's own, on that build. They're how far the whole zone's edges move, against the mean potential, when the coupling is turned on.", "check_against_measurements": {"summary": "The barriers were compared with published measurements on 249 pairs, whatever face was measured and with a pair's two barriers related by its measured gap, and were 0.45 eV off for electrons and 0.53 for holes (root mean square), with the largest misses on wide gaps. Their differences between two substrates under one metal beat predicting none, though for electrons only narrowly without the gaps of over 5 eV, but those between two metals on one substrate didn't: they were 0.44 eV off against 0.38, though 70% of those measured at 0.2 eV or more had the right sign. The works were compared with those of 62 pairs, mostly from liquid drops on ceramics or glass and then raised by 28% (the median by which the solid metals' calculated surface energies exceed their liquids' measured surface tensions), and were 0.76 J/m² too high on average, most of all on nitrides, SiC and diamond, and their differences were worse than predicting none (1.04 against 0.54 J/m²). The dipole is unchecked. Where two metals' barriers were calculated to differ by 0.65 eV or more, the measured difference was typically a third of that, so a ranking of metals is the calculation's, and may not hold in real contacts. The 25 electron barriers that were calculated at 0.6 eV or less, with 1.5 eV or more for holes, were 0.5 eV too low on average. About a fifth of the library was added after this comparison: most of its magnets, ordered alloys and semimetals, every crystal of over 24 atoms, and those with Pr, Nd or a noble gas. Eleven electron barriers with those metals, seven of them Cr's, were then 0.77 eV off, or 0.43 without Cr on BN, which was 2.2 eV too low. Three more were stopped unfinished.", "properties": {"electron barrier": {"bar": "missed, with an error in a change of substrate of 0.63 eV, against a bar of 0.40 and 1.31 for predicting no change", "least_change_taken_as_resolved": "0.65 eV"}, "hole barrier": {"bar": "missed, with an error in a change of substrate of 0.80 eV, against a bar of 0.40 and 1.71 for predicting no change", "least_change_taken_as_resolved": "0.8 eV"}}, "failed": {"a barrier's change between two metals on one substrate": "an error of 0.44 eV, against a bar of 0.40 and 0.38 for predicting no change", "work of separation": "an error in a change of 1.04 J/m², against a bar of 0.45 and 0.54 for predicting no change"}}, "known_limit": "Against measurements of liquid metals on crystals with a gap, this method's works of separation did worse than predicting no change. They are those of ideal, clean faces, and can be many times the measured ones, above all on diamond, SiC and nitrides. Our DFT code often warns that a k-mesh, which is shifted off Γ, lacks the crystal's symmetry. For 107 bulk crystals with that warning, the HSE06 gaps were within 0.1 eV of VASP's. Its effect on the slabs is untested.", "warnings": ["MoO₂ is taken to have no magnetic order, and so has no spin here, whether or not r²SCAN would give it a moment.", "Nothing tests how far the two crystals would react in time, or whether this interface could be grown. Other faces, endings or oxygen contents can give very different values."], "caution": "Some of these results are doubtful; see the notes after them.", "substrate": {"formula": "Bi2Te3", "space_group": "R-3m", "lattice_lengths_A": [4.393, 4.393, 31.582], "face": "(0001)", "cells_in_the_ending": 1, "outer_planes_before_relaxing": "Te, Bi at 1.7 Å", "on_the_relaxed_bare_face": "each element's outermost atom lies at a depth of 0.0 Å for Te and 1.7 Å for Bi", "hse06_gap_eV": 0.08, "r2scan_rvv10_gap_without_spin_orbit_coupling_eV": 0.72, "spin_orbit_coupling_included": true, "bare_ionisation_energy_eV": 5.3, "bare_electron_affinity_eV": 5.21}, "film": {"formula": "MoO2", "space_group": "P2_1/c", "lattice_lengths_A": [5.534, 4.865, 5.636], "face": "(10-1)", "cells_in_the_ending": 1, "outer_planes_before_relaxing": "O₂, Mo₂ at 1.1 Å, O₂ at 2.2 Å, O₂ at 2.5 Å (the cut goes through a plane of O₃, and leaves it partly filled, with O₂)", "on_the_relaxed_bare_face": "each element's outermost atom lies at a depth of 0.0 Å for O and 1.2 Å for Mo", "note": "The lattice lengths are the unstrained crystal's, and the bare levels the strained film's.", "bare_work_function_eV": 4.74}, "fit": "4 cells of MoO₂(10-1) on 7 of Bi₂Te₃(0001), with [1-21] along [41-50], in 117.0 Å² and 225 atoms; the film is strained by +4.4% and +3.5% in the plane and −5.0% along its normal", "values": {"electron_barrier_eV": null, "hole_barrier_eV": null, "work_of_separation_J_per_m2": 0.22, "shortest_distance_across_A": 3.28, "interface_dipole_eV": null}, "standard_errors": {"electron_barrier_eV": null, "hole_barrier_eV": null, "interface_dipole_eV": null}, "definitions": {"electron_barrier_eV": "The substrate's conduction edge less the Fermi level.", "hole_barrier_eV": "The Fermi level less the substrate's valence edge.", "work_of_separation_J_per_m2": "The energy to part the interface into two relaxed slabs, with the film still strained.", "shortest_distance_across_A": "The shortest distance between an atom of the substrate and one of the film.", "interface_dipole_eV": "How far joining raises the film's levels against the substrate's, from where a common vacuum level puts them.", "standard_errors": "Rough allowances for tied endings, a field in a slab, charge in r²SCAN's bands or a semimetal's gap on the k-mesh. They aren't statistical, and leave out the method's own error."}, "search": ["the learned potential PET-MAD, with D3's dispersion, relaxed 32 placings, and has a work of separation of 0.17 J/m² for this one", "Bi₂Te₃ ends, before relaxing and in one cell of its face, in Te, Bi at 1.7 Å", "MoO₂ ends, before relaxing and in one cell of its face, in O₂, Mo₂ at 1.1 Å, O₂ at 2.2 Å, O₂ at 2.5 Å (the cut goes through a plane of O₃, and leaves it partly filled, with O₂)"], "other_endings": [], "bonding": "shortest distance across 3.28 Å (O–Te, the film's atom first); contacts within 1.17 times their covalent radii and 0.7 Å of both atoms' shortest: none", "structure": {"cell_A": [[-2.197, 11.414, 0.0], [-8.786, -7.609, 0.0], [0.0, 0.0, 57.6]], "symbols": "Te Bi Te Bi Te Te Bi Te Bi Te Te Bi Te Bi Te Te Bi Te Bi Te Te Bi Te Bi Te Te Bi Te Bi Te Te Bi Te Bi Te Te Bi Te Bi Te Te Bi Te Bi Te Te Bi Te Bi Te Te Bi Te Bi Te Te Bi Te Bi Te Te Bi Te Bi Te Te Bi Te Bi Te Te Bi Te Bi Te Te Bi Te Bi Te Te Bi Te Bi Te Te Bi Te Bi Te Te Bi Te Bi Te Te Bi Te Bi Te Te Bi Te Bi Te O O Mo Mo O O O O Mo Mo O O O O Mo Mo O O O O Mo Mo O O O O Mo Mo O O O O Mo Mo O O O O Mo Mo O O O O Mo Mo O O O O Mo Mo O O O O Mo Mo O O O O Mo Mo O O O O Mo Mo O O O O Mo Mo O O O O Mo Mo O O O O Mo Mo O O O O Mo Mo O O O O Mo Mo O O O O Mo Mo O O O O Mo Mo O O O O Mo Mo O O", "substrate_atoms": 105, "positions_from_the_learned_potential_A": [[-6.58, -3.8, 7.16], [-4.39, -2.53, 8.87], [-6.59, -1.26, 10.93], [-6.59, -3.8, 12.97], [-4.39, -2.54, 14.69], [-6.59, -1.27, 17.7], [-4.39, -0.0, 19.42], [-4.39, -2.54, 21.46], [-6.59, -1.27, 23.5], [-4.39, -0.0, 25.22], [-4.39, -2.54, 28.23], [-6.59, -1.27, 29.95], [-6.58, -3.8, 31.96], [-4.4, -2.54, 34.06], [-6.6, -1.24, 35.73], [-8.78, 0.0, 7.16], [-6.58, 1.27, 8.87], [-8.78, 2.54, 10.93], [-8.79, 0.0, 12.97], [-6.59, 1.27, 14.69], [-8.79, 2.54, 17.7], [-6.59, 3.8, 19.42], [-6.59, 1.27, 21.46], [-8.79, 2.54, 23.5], [-6.59, 3.8, 25.22], [-6.59, 1.27, 28.23], [-8.79, 2.54, 29.95], [-8.79, 0.0, 31.97], [-6.59, 1.27, 34.03], [-8.79, 2.55, 35.71], [-4.39, 0.0, 7.16], [-2.19, 1.27, 8.87], [-4.39, 2.54, 10.93], [-4.39, 0.0, 12.97], [-2.2, 1.27, 14.69], [-4.39, 2.54, 17.7], [-2.2, 3.8, 19.42], [-2.2, 1.27, 21.46], [-4.39, 2.54, 23.5], [-2.2, 3.8, 25.22], [-2.2, 1.27, 28.23], [-4.39, 2.54, 29.95], [-4.4, 0.0, 31.97], [-2.21, 1.25, 34.07], [-4.4, 2.51, 35.77], [-6.58, 3.81, 7.16], [-4.39, 5.08, 8.87], [-6.59, 6.34, 10.93], [-6.59, 3.8, 12.97], [-4.39, 5.07, 14.69], [-6.59, 6.34, 17.7], [-4.39, 7.61, 19.42], [-4.39, 5.07, 21.46], [-6.59, 6.34, 23.5], [-4.39, 7.61, 25.22], [-4.39, 5.07, 28.23], [-6.59, 6.34, 29.95], [-6.58, 3.81, 31.96], [-4.41, 5.06, 34.09], [-6.61, 6.35, 35.76], [-10.98, 3.81, 7.16], [-8.78, 5.08, 8.87], [-8.78, -5.07, 10.93], [-8.79, -7.61, 12.97], [-8.79, 5.07, 14.69], [-8.79, -5.07, 17.7], [-6.59, -3.8, 19.42], [-8.79, 5.07, 21.46], [-8.79, -5.07, 23.5], [-6.59, -3.8, 25.22], [-8.79, 5.07, 28.23], [-8.79, -5.07, 29.95], [-0.01, -0.0, 31.98], [-8.79, 5.07, 34.02], [-8.78, -5.08, 35.71], [-2.19, 3.81, 7.16], [-8.78, -2.53, 8.87], [-2.19, 6.34, 10.93], [-2.2, 3.8, 12.97], [-8.79, -2.54, 14.69], [-2.2, 6.34, 17.7], [-8.79, -0.0, 19.42], [-8.79, -2.54, 21.46], [-2.2, 6.34, 23.5], [-8.79, -0.0, 25.22], [-8.79, -2.54, 28.23], [-2.2, 6.34, 29.95], [-2.21, 3.8, 31.99], [-8.78, -2.54, 34.03], [-2.18, 6.32, 35.74], [-4.39, 7.61, 7.16], [-2.19, 8.88, 8.87], [-2.19, -1.26, 10.93], [-4.39, 7.61, 12.97], [-2.2, 8.88, 14.69], [-2.2, -1.27, 17.7], [-0.0, -0.0, 19.42], [-2.2, 8.88, 21.46], [-2.2, -1.27, 23.5], [-0.0, -0.0, 25.22], [-2.2, 8.88, 28.23], [-2.2, -1.27, 29.95], [-4.4, 7.6, 31.99], [-2.2, 8.86, 34.05], [-2.19, -1.3, 35.76], [-6.53, -3.23, 50.44], [-8.23, -5.51, 50.06], [-5.46, -2.3, 49.17], [-7.43, -4.11, 48.99], [-9.35, -4.26, 48.28], [-7.13, -2.3, 48.09], [-4.43, -3.35, 47.98], [-6.46, -5.21, 47.82], [-1.63, 4.35, 46.87], [-6.88, 6.53, 46.73], [-8.61, -2.9, 45.89], [-6.24, -1.03, 45.71], [-7.97, -5.8, 45.67], [-5.77, -3.77, 45.48], [-7.68, -4.13, 44.62], [-0.74, 1.74, 44.43], [-7.04, -2.41, 43.57], [-9.25, -4.18, 43.38], [-6.57, -5.16, 43.34], [-4.2, -3.29, 43.17], [-8.13, -1.3, 42.32], [-8.99, 4.68, 42.18], [-6.35, -0.97, 41.22], [-8.38, -2.85, 41.08], [-5.68, -3.9, 40.95], [-7.85, -5.73, 40.77], [-5.38, -2.08, 40.06], [-7.36, -3.88, 39.89], [-8.98, -4.48, 39.01], [-6.3, -2.94, 38.61], [-5.43, 4.38, 50.44], [-7.13, 2.1, 50.06], [-4.36, 5.3, 49.17], [-6.33, 3.49, 48.99], [-8.25, 3.35, 48.28], [-6.03, 5.31, 48.09], [-3.33, 4.26, 47.98], [-5.36, 2.4, 47.82], [-9.31, 4.35, 46.87], [-3.58, 2.73, 46.73], [-7.52, 4.71, 45.89], [-5.14, 6.58, 45.71], [-6.87, 1.81, 45.67], [-4.67, 3.83, 45.48], [-6.58, 3.48, 44.62], [-8.43, 1.74, 44.43], [-5.94, 5.2, 43.57], [-8.15, 3.42, 43.38], [-5.47, 2.45, 43.34], [-3.1, 4.32, 43.17], [-7.03, 6.3, 42.32], [-5.7, 0.87, 42.18], [-5.26, 6.64, 41.23], [-7.28, 4.76, 41.08], [-4.58, 3.71, 40.95], [-6.75, 1.88, 40.78], [-4.29, 5.53, 40.06], [-6.26, 3.73, 39.88], [-7.87, 3.11, 38.99], [-5.21, 4.69, 38.6], [-9.82, 0.57, 50.44], [-2.74, 5.9, 50.06], [-8.75, 1.5, 49.17], [-1.94, 7.3, 48.99], [-3.86, 7.15, 48.28], [-10.42, 1.51, 48.09], [-7.72, 0.46, 47.98], [-9.75, -1.41, 47.82], [-4.92, 8.16, 46.87], [-7.98, -1.08, 46.73], [-3.12, 8.51, 45.89], [-9.53, 2.78, 45.71], [-2.48, 5.61, 45.67], [-9.06, 0.03, 45.48], [-2.19, 7.29, 44.62], [-4.04, 5.55, 44.43], [-10.34, 1.39, 43.57], [-3.75, 7.23, 43.38], [-9.87, -1.35, 43.34], [-7.49, 0.52, 43.16], [-2.64, 10.11, 42.32], [-1.31, 4.68, 42.18], [-9.65, 2.84, 41.22], [-2.89, 8.56, 41.08], [-8.98, -0.09, 40.95], [-2.37, 5.68, 40.77], [-8.68, 1.73, 40.07], [-1.87, 7.53, 39.88], [-3.48, 6.92, 38.99], [-9.61, 0.89, 38.61], [-2.13, 0.57, 50.44], [-3.84, -1.71, 50.06], [-1.06, 1.5, 49.17], [-3.04, -0.31, 48.99], [-4.96, -0.46, 48.28], [-2.73, 1.51, 48.09], [-8.82, -7.15, 47.98], [-2.06, -1.41, 47.82], [-6.02, 0.55, 46.87], [-2.49, 10.34, 46.73], [-4.22, 0.9, 45.89], [-1.85, 2.78, 45.71], [-3.58, -2.0, 45.67], [-1.38, 0.03, 45.48], [-3.29, -0.32, 44.62], [-5.14, -2.06, 44.43], [-2.65, 1.39, 43.57], [-4.85, -0.38, 43.38], [-2.18, -1.36, 43.34], [-8.59, -7.1, 43.17], [-3.74, 2.5, 42.32], [-4.6, 8.48, 42.18], [-1.96, 2.83, 41.23], [-3.99, 0.95, 41.07], [-1.29, -0.09, 40.94], [-3.46, -1.92, 40.77], [-1.0, 1.73, 40.07], [-2.97, -0.08, 39.88], [-4.56, -0.72, 38.95], [-1.93, 0.91, 38.61]], "relaxed_positions_A": [[-6.58, -3.8, 7.16], [-4.39, -2.53, 8.87], [-6.59, -1.26, 10.93], [-6.59, -3.8, 12.97], [-4.39, -2.54, 14.69], [-6.59, -1.27, 17.7], [-4.39, 0.0, 19.42], [-4.39, -2.54, 21.46], [-6.59, -1.27, 23.5], [-4.39, 0.0, 25.22], [-4.39, -2.54, 28.23], [-6.59, -1.27, 29.95], [-6.58, -3.8, 31.99], [-4.4, -2.55, 34.08], [-6.6, -1.24, 35.76], [-8.78, 0.0, 7.16], [-6.58, 1.27, 8.87], [-8.78, 2.54, 10.93], [-8.79, 0.0, 12.97], [-6.59, 1.27, 14.69], [-8.79, 2.54, 17.7], [-6.59, 3.8, 19.42], [-6.59, 1.27, 21.46], [-8.79, 2.54, 23.5], [-6.59, 3.8, 25.22], [-6.59, 1.27, 28.23], [-8.79, 2.54, 29.95], [-8.79, 0.0, 32.0], [-6.59, 1.26, 34.04], [-8.79, 2.55, 35.74], [-4.39, 0.0, 7.16], [-2.19, 1.27, 8.87], [-4.39, 2.54, 10.93], [-4.39, 0.0, 12.97], [-2.2, 1.27, 14.69], [-4.39, 2.54, 17.7], [-2.2, 3.8, 19.42], [-2.2, 1.27, 21.46], [-4.39, 2.54, 23.5], [-2.2, 3.8, 25.22], [-2.2, 1.27, 28.23], [-4.39, 2.54, 29.95], [-4.39, -0.01, 32.0], [-2.2, 1.25, 34.08], [-4.4, 2.5, 35.79], [-6.58, 3.81, 7.16], [-4.39, 5.08, 8.87], [-6.59, 6.34, 10.93], [-6.59, 3.8, 12.97], [-4.39, 5.07, 14.69], [-6.59, 6.34, 17.7], [-4.39, 7.61, 19.42], [-4.39, 5.07, 21.46], [-6.59, 6.34, 23.5], [-4.39, 7.61, 25.22], [-4.39, 5.07, 28.23], [-6.59, 6.34, 29.95], [-6.57, 3.81, 31.99], [-4.4, 5.06, 34.1], [-6.6, 6.34, 35.79], [-10.98, 3.81, 7.16], [-8.78, 5.08, 8.87], [-8.78, -5.07, 10.93], [-8.79, -7.61, 12.97], [-8.79, 5.07, 14.69], [-8.79, -5.07, 17.7], [-6.59, -3.8, 19.42], [-8.79, 5.07, 21.46], [-8.79, -5.07, 23.5], [-6.59, -3.8, 25.22], [-8.79, 5.07, 28.23], [-8.79, -5.07, 29.95], [-0.0, -0.01, 32.01], [-8.78, 5.07, 34.03], [-8.76, -5.09, 35.74], [-2.19, 3.81, 7.16], [-8.78, -2.53, 8.87], [-2.19, 6.34, 10.93], [-2.2, 3.8, 12.97], [-8.79, -2.54, 14.69], [-2.2, 6.34, 17.7], [-8.79, 0.0, 19.42], [-8.79, -2.54, 21.46], [-2.2, 6.34, 23.5], [-8.79, 0.0, 25.22], [-8.79, -2.54, 28.23], [-2.2, 6.34, 29.95], [-2.2, 3.79, 32.02], [-8.78, -2.54, 34.05], [-2.17, 6.31, 35.79], [-4.39, 7.61, 7.16], [-2.19, 8.88, 8.87], [-2.19, -1.26, 10.93], [-4.39, 7.61, 12.97], [-2.2, 8.88, 14.69], [-2.2, -1.27, 17.7], [0.0, 0.0, 19.42], [-2.2, 8.88, 21.46], [-2.2, -1.27, 23.5], [0.0, 0.0, 25.22], [-2.2, 8.88, 28.23], [-2.2, -1.27, 29.95], [-4.4, 7.59, 32.02], [-2.19, 8.86, 34.07], [-2.2, -1.3, 35.8], [-6.53, -3.23, 50.32], [-8.24, -5.5, 49.94], [-5.46, -2.3, 49.05], [-7.44, -4.11, 48.87], [-9.36, -4.25, 48.16], [-7.14, -2.29, 47.96], [-4.44, -3.34, 47.86], [-6.47, -5.2, 47.7], [-1.63, 4.36, 46.75], [-6.89, 6.54, 46.61], [-8.62, -2.89, 45.77], [-6.25, -1.02, 45.59], [-7.98, -5.8, 45.55], [-5.78, -3.77, 45.36], [-7.69, -4.12, 44.5], [-0.75, 1.75, 44.31], [-7.07, -2.4, 43.45], [-9.26, -4.15, 43.28], [-6.59, -5.15, 43.21], [-4.21, -3.26, 43.02], [-8.15, -1.3, 42.18], [-8.98, 4.68, 42.04], [-6.35, -0.94, 41.09], [-8.36, -2.85, 40.97], [-5.68, -3.86, 40.84], [-7.83, -5.72, 40.6], [-5.36, -2.06, 39.94], [-7.38, -3.89, 39.71], [-9.05, -4.37, 38.96], [-6.23, -3.01, 38.51], [-5.44, 4.38, 50.32], [-7.14, 2.11, 49.94], [-4.37, 5.31, 49.05], [-6.34, 3.5, 48.87], [-8.26, 3.36, 48.16], [-6.04, 5.32, 47.96], [-3.34, 4.27, 47.86], [-5.37, 2.41, 47.7], [-9.32, 4.36, 46.75], [-3.59, 2.74, 46.61], [-7.52, 4.72, 45.77], [-5.15, 6.59, 45.59], [-6.88, 1.81, 45.55], [-4.68, 3.84, 45.36], [-6.59, 3.49, 44.5], [-8.44, 1.75, 44.31], [-5.97, 5.21, 43.45], [-8.16, 3.46, 43.28], [-5.49, 2.46, 43.2], [-3.11, 4.35, 43.02], [-7.05, 6.3, 42.19], [-5.69, 0.88, 42.04], [-5.26, 6.67, 41.1], [-7.26, 4.75, 40.96], [-4.58, 3.74, 40.83], [-6.73, 1.89, 40.6], [-4.27, 5.56, 39.95], [-6.27, 3.72, 39.7], [-7.93, 3.22, 38.94], [-5.13, 4.64, 38.51], [-9.83, 0.58, 50.32], [-2.75, 5.91, 49.94], [-8.76, 1.51, 49.05], [-1.95, 7.31, 48.87], [-3.87, 7.16, 48.16], [-10.43, 1.51, 47.96], [-7.73, 0.47, 47.86], [-9.76, -1.4, 47.7], [-4.93, 8.16, 46.75], [-7.99, -1.07, 46.61], [-3.13, 8.52, 45.77], [-9.54, 2.78, 45.59], [-2.49, 5.62, 45.55], [-9.07, 0.04, 45.36], [-2.2, 7.29, 44.5], [-4.05, 5.55, 44.31], [-10.36, 1.41, 43.45], [-3.77, 7.26, 43.28], [-9.88, -1.34, 43.21], [-7.5, 0.54, 43.02], [-2.66, 10.11, 42.18], [-1.29, 4.69, 42.04], [-9.65, 2.86, 41.09], [-2.87, 8.56, 40.96], [-8.98, -0.06, 40.83], [-2.34, 5.7, 40.59], [-8.66, 1.75, 39.94], [-1.89, 7.53, 39.69], [-3.56, 7.03, 38.95], [-9.52, 0.82, 38.5], [-2.14, 0.58, 50.32], [-3.85, -1.7, 49.94], [-1.07, 1.51, 49.05], [-3.05, -0.3, 48.87], [-4.97, -0.45, 48.16], [-2.74, 1.51, 47.96], [-8.83, -7.14, 47.86], [-2.07, -1.4, 47.7], [-6.03, 0.55, 46.75], [-2.5, 10.34, 46.61], [-4.23, 0.91, 45.77], [-1.86, 2.78, 45.59], [-3.58, -1.99, 45.55], [-1.38, 0.04, 45.36], [-3.3, -0.31, 44.5], [-5.14, -2.06, 44.31], [-2.67, 1.41, 43.45], [-4.86, -0.35, 43.28], [-2.19, -1.34, 43.2], [-8.61, -7.07, 43.02], [-3.76, 2.5, 42.18], [-4.59, 8.49, 42.04], [-1.96, 2.86, 41.1], [-3.97, 0.95, 40.95], [-1.29, -0.06, 40.82], [-3.43, -1.92, 40.59], [-0.98, 1.76, 39.95], [-2.98, -0.08, 39.68], [-4.65, -0.59, 38.93], [-1.84, 0.86, 38.51]], "largest_force_eV_per_A": 0.07}, "notes_on_the_results": {"warnings": ["Spin–orbit coupling may close or invert Bi₂Te₃'s gap, so its edges may be out by a few tenths of an eV.", "The comparison with measurements had no search of the whole zone, and took every spin–orbit shift from r²SCAN, so it doesn't test how the edges of Bi₂Te₃ are found here."], "why_null": "Values of electron_barrier_eV, hole_barrier_eV and interface_dipole_eV that aren't known to be sound are left out."}, "run_times": ["structure search with the learned potential PET-MAD and D3 (225 atoms): 444 s on 16 vCPUs (AMD EPYC).", "r²SCAN+rVV10 potentials and edges of a bulk crystal in our DFT code (5 atoms): 7 s on 16 vCPUs (AMD EPYC).", "HSE06 band edges of a bulk crystal in our DFT code (5 atoms): 10 s on 16 vCPUs (AMD EPYC).", "r²SCAN+rVV10 relaxation of a slab in our DFT code, 3 runs (105 to 225 atoms): 43 to 2,479 s each on 16 vCPUs (AMD EPYC, Intel Xeon).", "r²SCAN+rVV10 single point of a slab in our DFT code (225 atoms): 945 s on 60 vCPUs (Intel Xeon).", "r²SCAN+rVV10 single point of a slab in our DFT code, 2 runs (105 to 120 atoms): 176 to 287 s each on 16 vCPUs (AMD EPYC, Intel Xeon).", "HSE06 band edges of Bi₂Te₃, at listed points and over the zone, in our DFT code (5 atoms): 14 s on 16 vCPUs (AMD EPYC).", "HSE06 band edges of Bi₂Te₃ over the zone, without and with spin–orbit coupling, each started from r²SCAN, in our DFT code (5 atoms): 174 s on 16 vCPUs (Intel Xeon)."]}